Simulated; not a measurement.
{"formula": "FrNb(AsO4)2", "space_group": "C2/m", "property": "effective masses", "method": {"name": "r²SCAN without spin–orbit coupling or phonons, as the bare bands' conductivity masses, averaged over each edge's carriers at 300 K", "program": "The DFT code and BoltzTraP2 26.3.1"}, "notes": ["A carrier's mass is the harmonic mean over directions.", "The distance to the next band is the least at one k-point, among the states within 0.1 eV of the edge.", "Spin–orbit coupling on its heavy atoms can change the masses markedly.", "Values are capped at 50 mₑ. A heavier mass is only rough, and the interpolation's noise can make it far too light.", "Coordinates of k are in the reciprocal axes of the conventional cell.", "The remaining notes are on the crystal's structure and ground state.", "Nearly all the compounds of Fr from which the hull is built are copies of like elements' compounds, so a missing competing phase is likelier than usual.", "In a wide-gap oxide of Ti, V, Nb, Ta, Mo or W, the gap in r²SCAN is typically 0 to 15% below the measured edge of absorption, by our tests."], "caution": "Some of these results are doubtful; see the notes after them.", "structure": {"cell": {"a": 8.841, "b": 5.482, "c": 9.164, "beta": 94.56}, "sites": [["Fr", "2a", 0, 0, 0], ["Nb", "2c", 0, 0, 0.5], ["As", "4i", 0.3649, 0, 0.6886], ["O", "4i", 0.2168, 0, 0.5571], ["O", "4i", 0.3189, 0, 0.857], ["O", "8j", 0.0278, 0.2531, 0.3502]], "relaxed_in": "r²SCAN", "starting_structure": "a guess, made by putting other elements into another crystal's structure, with its cell estimated from like compounds, by learned potentials and a fit to DFT's volumes"}, "values": {"electron_mass_mₑ": 1.2, "electron_masses_by_direction_mₑ": {"along b": 0.68, "along a": 1.1, "normal to the ab plane": "over 50"}, "electron_density_of_states_mass_mₑ": 2.4, "effective_density_of_conduction_states_at_300_K_per_cm3": 9.6e+19, "conduction_bottom_at": "zone-boundary point k = (1, 0, −0.5)", "distance_to_the_next_conduction_band_eV": 0.5, "hole_mass_mₑ": 5.4, "hole_masses_by_direction_mₑ": {"along b": 2.9, "at 17° from the normal to the ab plane": 8.0, "at 17° from a": 11}, "hole_density_of_states_mass_mₑ": 6.0, "effective_density_of_valence_states_at_300_K_per_cm3": 3.7e+20, "valence_top_at": "zone-boundary point k = (1, 0, −0.5)", "distance_to_the_next_valence_band_eV": 0.01}, "ground_state": {"method": "r²SCAN", "program": "dft", "energy_above_hull_meV_per_atom": 0, "magnetic_order": "none"}, "notes_on_the_results": {"notes": ["Electrons, whose edge lies at the zone-boundary point k = (1, 0, −0.5): 0.68 mₑ along b, 1.05 along a and 4600 normal to the ab plane, with a harmonic mean of 1.24. Their density-of-states mass, with all bands and valleys, is 2.45 mₑ. At the edge's own wavevector, the next band lies 0.59 eV higher. Among the states within 0.1 eV of the edge, that vertical distance falls to about 0.50 eV."], "on_the_method": {"known_error": "We have no test on bands as narrow as its holes', whose masses depend strongly on the functional, and whose real carriers often hop as small polarons, while in our tests the electrons' masses of 12 semiconductors were 8% off HSE06's."}}, "run_times": {"this_property": ["r²SCAN single point with band energies, 5 runs (12 atoms, 50 k-points): from 9 s (bands at 78 k-points) to 19 s (bands at 258 k-points) on 16 vCPUs (AMD EPYC), summing to 79 s.", "r²SCAN single point with band energies (12 atoms, 50 k-points, bands at 1 k-point): 9 s on 4 vCPUs (AMD EPYC).", "BoltzTraP2, band interpolation and Boltzmann transport (12 atoms, 5 bands, 595 irreducible k-points): 7 s on 4 vCPUs (AMD EPYC).", "Together these used 22 vCPU-minutes."]}}